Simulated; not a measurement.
{"formula": "PbUO4", "space_group": "C2/c", "property": "orbital make-up of the electronic states", "method": {"name": "r²SCAN, with Löwdin's projections of the states", "program": "our DFT code", "known_error": "In our tests on 61 crystals, our DFT code and VASP agreed within 0.05 eV on a centre and 1 point on a share nine times in ten, but another choice of orbitals often changes a share by 10 to 60% of itself, and typically moves a centre by 0.1 eV, or by 0.3 for an early metal's d and 0.7 for a metal's p."}, "notes": ["Our DFT code projects the states on free atoms' orbitals, made orthogonal by Löwdin's method, and our own script averages over energy, so counts and shares are approximate.", "A shell's centre is the mean energy of the middle 80% of its filled states, over all its element's atoms, and its marks are the means around their 10% and 90% points. Its count includes its share of the bonds, so a formally empty shell has one too.", "What a shell has below the lowest energy that is counted, as in the 2s bands of N, O and F, is left out, so its count can be short.", "Energies are from the valence-band top, and states are counted down to −12 eV, or −17 for Pb 6s. A shell may have gaps between its marks, so its centre is a mean and needn't be a level. Weight in a distant band can pull a mark far out, and the centre too.", "In reality the 5f states of U are much changed by spin–orbit coupling and by correlation, which are left out, so their figures are only a rough guide.", "The shares of the highest filled and the lowest empty state are means over any states that are degenerate with them. Those within 0.3 eV can differ, since a flatter band nearby can outweigh that state.", "The rest of the states lies in shells that aren't named, such as most elements' outer s, or in no orbital, as between the atoms. Most metals' empty p shells aren't projected on, so their neighbours' counts and shares take in part of that weight.", "The d shell of U is wide enough to take in part of the neighbours' states, so its weight in the filled states can be too high.", "These states are calculated without spin–orbit coupling, which would split Pb 6p.", "The remaining notes are on the crystal's structure and ground state.", "Where empty 5f levels set the gap, that in r²SCAN can be far narrower than a hybrid functional's, and we haven't tested it against measurement.", "With spin–orbit coupling a gap in r²SCAN is usually too narrow, so it needn't be nearer the real one than the gap without."], "values": {"filled_shells": {"Pb 6s": {"electrons_per_atom": 1.8, "centre_eV": -5.03, "lower_mark_eV": -7.0, "upper_mark_eV": -0.6}, "Pb 6p": {"electrons_per_atom": 0.9, "centre_eV": -2.59, "lower_mark_eV": -4.1, "upper_mark_eV": -0.5}, "U 6d": {"electrons_per_atom": 1.7, "centre_eV": -3.18, "lower_mark_eV": -4.8, "upper_mark_eV": -1.7}, "U 5f": {"electrons_per_atom": 2.5, "centre_eV": -1.8, "lower_mark_eV": -3.1, "upper_mark_eV": -0.5}, "O 2p": {"electrons_per_atom": 4.6, "centre_eV": -2.09, "lower_mark_eV": -4.0, "upper_mark_eV": -0.5}}, "shares_within_0.3_eV_of_the_valence_band_top_percent": {"O 2p": 69, "U 5f": 13, "Pb 6s": 7, "Pb 6p": 3, "U 6d": 1, "the rest": 7}, "shares_within_0.3_eV_of_the_conduction_band_bottom_percent": {"U 5f": 99}, "shares_of_the_highest_filled_state_percent": {"O 2p": 60, "U 5f": 22, "Pb 6s": 8, "Pb 6p": 3, "the rest": 8}, "shares_of_the_lowest_empty_state_percent": {"U 5f": 99, "Pb 6p": 1}}, "structure": {"cell": {"a": 12.541, "b": 5.339, "c": 5.986, "beta": 104.33}, "sites": [["Pb", "4e", 0, 0.2322, 0.25], ["U", "4c", 0.25, 0.25, 0], ["O", "8f", 0.1033, 0.0868, 0.9599], ["O", "8f", 0.192, 0.5197, 0.1824]], "relaxed_in": "r²SCAN", "starting_structure": "a guess, made by putting other elements into another crystal's structure, and relaxing or resizing it with learned potentials"}, "ground_state": {"method": "r²SCAN", "program": "our DFT code", "energy_above_hull_meV_per_atom": 0, "magnetic_order": "none"}, "run_times": {"this_property": ["Our DFT code, r²SCAN single point with density of states (12 atoms, 5×5×5 k-mesh, 1,440-point k-mesh for the density of states): 15 s on 16 vCPUs (AMD EPYC)."]}}